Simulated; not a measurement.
{"series": "Adsorption of HBr on GaN(0001)", "what_changes": "how the surface is ended", "about": "These values are gathered from the members' own records, and the series may have further members that aren't given here. A pair of members is compared in the methods that have both. The methods disagree on it if two put it in opposite orders, each by more than any stated margin, and it's otherwise too close to tell if one is within that margin. Signs are counted likewise. A percentage is null where the mean size is within the margin. Agreement between methods doesn't show that they're right.", "quantities": [{"quantity": "adsorption energy, in eV", "methods_and_checks": ["Plane-wave PAW DFT, with one adsorbate in a periodic slab's cell. A learned potential proposed the poses, r²SCAN+rVV10 relaxed the best, and the other functionals took its lowest structure, which they relaxed again on metals and left as it was elsewhere, so another form may be lower in them. Each value is for the lowest structure found in which the adsorbate stays whole, counted from the clean slab and the free adsorbate, and is negative for binding. A member that reacted in every start, or in effect in its lowest structure, is missing. Reactions weren't searched for and no barrier was calculated, so a member with no remark on a lower product may be only metastable too. Members can also differ in their cell, as each one's coverage shows, and unlike surfaces in their slab's thickness and in how fully they're ended."], "members": [{"member": "GaN(0001), with three Cl for every four top Ga atoms", "note": "1.0 per nm²; no bond to the surface; its class is unchecked against measurements", "r²SCAN+rVV10": -0.2, "rev-vdW-DF2": -0.18, "RPBE-D3": -0.19, "HSE06-D3": -0.24, "ωB97M-V": -0.2}, {"member": "GaN(0001), with three F for every four top Ga atoms", "note": "1.0 per nm²; hydrogen-bonded; the search also met a lower product of a reaction, at -1.88 eV in r²SCAN+rVV10; its class is unchecked against measurements", "r²SCAN+rVV10": -0.19, "rev-vdW-DF2": -0.15, "RPBE-D3": -0.17, "HSE06-D3": -0.21, "ωB97M-V": -0.17}, {"member": "GaN(0001), with H on three in four of the top Ga atoms", "note": "1.0 per nm²; no bond to the surface; the search also met a lower product of a reaction, at -1.57 eV in r²SCAN+rVV10; its class is unchecked against measurements", "r²SCAN+rVV10": -0.14, "rev-vdW-DF2": -0.13, "RPBE-D3": -0.17, "HSE06-D3": -0.21, "ωB97M-V": -0.12}, {"member": "GaN(0001), with NH₂ on three in four of the top Ga atoms and NH₃ on the rest", "note": "1.0 per nm²; no bond to the surface; the search also met a lower product of a reaction, at -1.34 eV in r²SCAN+rVV10; its class is unchecked against measurements", "r²SCAN+rVV10": -0.22, "rev-vdW-DF2": -0.18, "RPBE-D3": -0.21, "HSE06-D3": -0.23, "ωB97M-V": -0.21}, {"member": "GaN(0001), with OH on three in four of the top Ga atoms and H₂O on the rest", "note": "1.0 per nm²; hydrogen-bonded; counted from a metastable form of the clean slab; the search also met a lower product of a reaction, at -1.08 eV in r²SCAN+rVV10; its class is unchecked against measurements", "r²SCAN+rVV10": -0.25, "rev-vdW-DF2": -0.21, "RPBE-D3": -0.2, "HSE06-D3": -0.25, "ωB97M-V": -0.19}], "agreement": {"margin": 0.05, "all methods": {"on_each_member's_sign": {"agree": 5, "disagree": 0}, "on_each_pair's_order": {"agree": 0, "disagree": 0, "too_close_to_tell": 10}}, "rev-vdW-DF2 against r²SCAN+rVV10": {"on_each_member's_sign": {"agree": 5, "disagree": 0}, "on_each_pair's_order": {"agree": 2, "disagree": 0, "too_close_to_tell": 8}, "mean_difference": 0.03, "mean_absolute_difference_as_percent_of_the_mean_size": 15.0, "mean_absolute_difference_in_changes_between_members_as_percent_of_their_mean_size": null}, "RPBE-D3 against r²SCAN+rVV10": {"on_each_member's_sign": {"agree": 5, "disagree": 0}, "on_each_pair's_order": {"agree": 0, "disagree": 0, "too_close_to_tell": 10}, "mean_difference": 0.012, "mean_absolute_difference_as_percent_of_the_mean_size": 12.0, "mean_absolute_difference_in_changes_between_members_as_percent_of_their_mean_size": null}, "HSE06-D3 against r²SCAN+rVV10": {"on_each_member's_sign": {"agree": 5, "disagree": 0}, "on_each_pair's_order": {"agree": 0, "disagree": 0, "too_close_to_tell": 10}, "mean_difference": -0.028, "mean_absolute_difference_as_percent_of_the_mean_size": 14.0, "mean_absolute_difference_in_changes_between_members_as_percent_of_their_mean_size": null}, "ωB97M-V against r²SCAN+rVV10": {"on_each_member's_sign": {"agree": 5, "disagree": 0}, "on_each_pair's_order": {"agree": 3, "disagree": 0, "too_close_to_tell": 7}, "mean_difference": 0.022, "mean_absolute_difference_as_percent_of_the_mean_size": 11.0, "mean_absolute_difference_in_changes_between_members_as_percent_of_their_mean_size": null}}}]}